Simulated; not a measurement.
{"property": "ideal shear strength", "host": "C", "host_structure": "diamond-cubic", "load": "shear on (1 1 1) along [1 1 -2]", "hydrostatic_pressure_GPa": -2, "series": ["The ideal strength of diamond-cubic C in shear on (1 1 1) along [1 1 -2], by pressure"], "definition": "The crystal's (1 1 1) planes, whose normal is z, are sheared evenly towards [1 1 -2], which is x, with its atoms and the other five stresses relaxed. The pressure, which is negative in tension, is applied first and kept. Strains are from that state, and stresses are beyond it. The ideal strength is the first peak of the true stress against the engineering strain, along a path that keeps the cell's periodicity and the symmetry that the load leaves. It is an upper bound for a crystal with no defects, and real ones usually fail far below it.", "method": "r²SCAN, PBEsol and RPBE each relaxed the crystal and followed its own path, in VASP 6.6.1 (a patched build), in a cell of 2 atoms with 21,952 k-points and Gaussian smearing of 0.1 eV. All values are from plane waves to 600 eV and the PAW dataset C_GW_new. Stresses were corrected for the basis's Pulay stress. An optimiser of ours relaxed whatever the load's symmetry leaves free, until what was left should change the stress by about 1% or 0.02 GPa, though a point, even the peak, can be some 6% high where the crystal is about to give way. The highest point was then nudged, within that symmetry, and relaxed again more tightly. A fall of under 2% or 0.03 GPa isn't counted as a peak. The peak is the highest calculated point, so its strain can be off by half a step, and its stress can be about 2% low. HSE06 is a single point at r²SCAN's peak, on 512 k-points. Its stress is the slope of its energy along that path, with r²SCAN's change to the finer mesh added, so it only estimates its own peak. The runs had no spin, and at the highest stress a start from parallel moments found no lower state. r²SCAN's path was tested near its highest stress, and further back if it was unstable there. The test took the phonons by finite displacements (Phonopy), at the 16 wavevectors of a supercell of 32 atoms with 216 k-points, and long waves in every direction from the elastic constants under that stress. It misses instabilities at other wavevectors, and any that has healed by that strain. Wavevectors are in the conventional cell's reciprocal vectors. Gaps are those on the k-mesh. There is no spin–orbit coupling, zero-point motion or temperature.", "known_errors": "Values of this sort haven't been checked against measurements. In a sample of cases, a finer k-mesh with less smearing moved most peaks by under 1%, but several metals' by up to 7%. Where a curve pauses, the mesh can also decide whether that pause counts as the first peak, and so change the value severalfold. Single points in a second code, our DFT code, on the same structures gave most peak stresses within 2%, and all over 1 GPa within 6%. Where PBEsol's peak was estimated in the same way as HSE06's, as a test, it missed that functional's own by 1% at the median, but by over 10% in a few cases.", "peak_stress_GPa": {"r2SCAN": 96.2, "PBEsol": 91.8, "RPBE": 88.3, "HSE06": 103.1}, "agreement": "The methods span 14.8 GPa, or 16% of their mean size.", "strain_at_the_peak_percent": {"r2SCAN": 30.2, "PBEsol": 31.5, "RPBE": 30.2}, "how_the_path_ends": {"r2SCAN, PBEsol and RPBE": "The stress passes through a smooth peak."}, "earlier_instability": "In r²SCAN no tested phonon or long wave is clearly unstable at a strain of 28.0%, where the stress is 98% of its highest.", "unstrained_crystal": {"space_group": "Fd-3m (227)", "conventional_cell_to_which_the_indices_refer": {"r2SCAN": {"a_ang": 3.564}, "PBEsol": {"a_ang": 3.56}, "RPBE": {"a_ang": 3.594}}, "structure_r2SCAN": {"cell_ang": [[-0.727, 1.26, 2.058], [-0.727, -1.26, 2.058], [1.455, 0.0, 2.058]], "atoms_ang": ["C 0.000 0.000 0.000", "C 0.000 0.000 1.543"]}}, "path_r2SCAN": {"columns": ["strain_percent", "stress_GPa", "enthalpy_meV_per_atom", "volume_change_percent", "strain_along_z_percent", "the_C–C_bond_that_stretches_most_ang", "gap_eV"], "rows": ["0.0 | 0.0 | 0.0 | 0.0 | 0.0 | 1.543 | 4.35", "1.4 | 7.22 | 1.8 | 0.0 | 0.0 | 1.549 | 4.07", "3.5 | 17.7 | 11.1 | 0.0 | 0.1 | 1.558 | 3.63", "7.0 | 34.0 | 43.3 | 0.1 | 0.2 | 1.572 | 2.87", "10.5 | 48.9 | 95.0 | 0.3 | 0.5 | 1.586 | 2.1", "14.0 | 62.1 | 164.2 | 0.5 | 0.8 | 1.601 | 1.29", "17.5 | 73.4 | 249.0 | 0.8 | 1.1 | 1.616 | 0.5", "21.0 | 82.9 | 346.6 | 1.0 | 1.6 | 1.632 | 0.0", "24.5 | 89.6 | 454.3 | 1.4 | 2.0 | 1.648 | 0.0", "28.0 | 94.3 | 569.3 | 1.7 | 2.5 | 1.663 | 0.0", "30.2 | 96.2 | 644.4 | 2.0 | 2.8 | 1.677 | 0.0", "31.5 | 96.1 | 685.1 | 2.2 | 2.9 | 1.698 | 0.0", "32.4 | 94.6 | 710.4 | 2.5 | 3.0 | 1.722 | 0.0"]}, "tests_of_stability_r2SCAN": {"columns": ["strain_percent", "lowest_phonon", "stiffness_of_the_softest_long_wave_GPa"], "rows": ["28.0 | 16.02 THz at q = (0, 0.5, -0.5) | 92.5"]}, "path_PBEsol_strain_percent_and_stress_GPa": "0.0 0.0; 1.4 6.83; 3.5 16.7; 7.0 32.2; 10.5 46.4; 14.0 58.9; 17.5 69.8; 21.0 78.4; 24.5 84.5; 28.0 88.8; 31.5 91.8; 33.2 90.8; 34.1 88.1", "path_RPBE_strain_percent_and_stress_GPa": "0.0 0.0; 1.4 6.63; 3.5 16.3; 7.0 31.3; 10.5 45.0; 14.0 57.2; 17.5 67.7; 21.0 76.2; 24.5 82.3; 28.0 86.5; 30.2 88.3; 31.5 88.0; 32.4 86.6", "at_the_highest_stress_r2SCAN": {"space_group": "C2/m (12)", "stresses_xx_yy_zz_yz_xz_xy_GPa_tension_positive": [-0.16, 0.02, 0.18, 0.0, 96.2, 0.0], "bonds_in_the_cell_with_their_lengths_unstrained_and_here_ang": ["1 C–C: 1.54 to 1.68", "1 C–C: 1.54 to 1.64", "2 C–C: 1.54 to 1.49"], "structure": {"cell_ang": [[-0.092, 1.274, 2.116], [-0.092, -1.274, 2.116], [2.049, 0.0, 2.116]], "atoms_ang": ["C 0.001 0.000 0.010", "C 0.466 0.000 1.578"]}}, "gaps_there_on_HSE06's_mesh_eV": {"HSE06": 0.0, "r2SCAN": 0.0}, "run_times": ["r²SCAN relaxation of the crystal, in VASP, 2 runs (2 atoms): 29 to 60 s each on 16 vCPUs (AMD EPYC).", "r²SCAN relaxations along the path, in VASP, 4 runs (2 atoms): 1,253 to 1,729 s each on 16 vCPUs (AMD EPYC).", "r²SCAN single point at the peak, and a trial of moments, in VASP (2 atoms): 297 s on 16 vCPUs (AMD EPYC).", "HSE06 single point at the peak, in VASP (2 atoms): 159 s on 32 vCPUs (Intel Xeon).", "r²SCAN single point at the peak, in VASP (2 atoms): 18 s on 16 vCPUs (AMD EPYC).", "r²SCAN phonons and stiffness of the unstrained crystal, in VASP (32 atoms): 606 s on 32 vCPUs (AMD EPYC).", "r²SCAN phonons and stiffness of the strained crystal, in VASP (32 atoms): 1,403 s on 32 vCPUs (Intel Xeon).", "PBEsol relaxation of the crystal, in VASP (2 atoms): 13 s on 16 vCPUs (AMD EPYC).", "PBEsol relaxations along the path, in VASP, 2 runs (2 atoms): 503 to 1,384 s each on 16 vCPUs (AMD EPYC).", "RPBE relaxation of the crystal, in VASP (2 atoms): 19 s on 16 vCPUs (AMD EPYC).", "RPBE relaxations along the path, in VASP, 2 runs (2 atoms): 1,180 to 1,360 s each on 16 vCPUs (AMD EPYC)."]}